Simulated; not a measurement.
{"formula": "BiCu3Se4", "space_group": "Pmn2_1", "property": "orbital make-up of the electronic states", "method": {"name": "r²SCAN, with Löwdin's projections of the states", "program": "our DFT code", "known_error": "In our tests on 61 crystals, our DFT code and VASP agreed within 0.05 eV on a centre and 1 point on a share nine times in ten, but another choice of orbitals often changes a share by 10 to 60% of itself, and typically moves a centre by 0.1 eV, or by 0.3 for an early metal's d and 0.7 for a metal's p."}, "notes": ["Our DFT code projects the states on free atoms' orbitals, made orthogonal by Löwdin's method, and our own script averages over energy, so counts and shares are approximate.", "A shell's centre is the mean energy of the middle 80% of its filled states, over all its element's atoms, and its marks are the means around their 10% and 90% points. Its count includes its share of the bonds, so a formally empty shell has one too.", "Energies are from the Fermi level, and states are counted down to −12 eV, or −17 for Bi 6s, Bi 6p and Se 4p. A shell may have gaps between its marks, so its centre is a mean and needn't be a level. Weight in a distant band can pull a mark far out, and the centre too.", "Densities of states are of both spins, and are converged to about 5%, except beside narrow peaks and in dips. Those at the Fermi level are averaged over about 0.1 eV, so beside a steep edge they take in its tail.", "The rest of the states lies in shells that aren't named, such as most elements' outer s, or in no orbital, as between the atoms. Most metals' empty p shells aren't projected on, so their neighbours' counts and shares take in part of that weight.", "These states are calculated without spin–orbit coupling, which would split Bi 6p and Se 4p."], "structure": {"cell": {"a": 8.025, "b": 6.895, "c": 6.744}, "sites": [["Bi", "2a", 0, 0.1674, 0], ["Cu", "2a", 0, 0.8248, 0.4987], ["Cu", "4b", 0.2493, 0.3325, 0.4941], ["Se", "2a", 0, 0.1591, 0.4188], ["Se", "2a", 0, 0.7942, 0.8508], ["Se", "4b", 0.2225, 0.6481, 0.3466]], "relaxed_in": "r²SCAN", "starting_structure": "a guess, made by putting other elements into another crystal's structure, and relaxing or resizing it with learned potentials"}, "values": {"filled_shells": {"Bi 6s": {"electrons_per_atom": 1.9, "centre_eV": -11.07, "lower_mark_eV": -14.3, "upper_mark_eV": -5.7}, "Bi 6p": {"electrons_per_atom": 2.4, "centre_eV": null, "lower_mark_eV": null, "upper_mark_eV": -1.1}, "Cu 3d": {"electrons_per_atom": 9.7, "centre_eV": -2.37, "lower_mark_eV": -3.9, "upper_mark_eV": -1.1}, "Se 4p": {"electrons_per_atom": 4.7, "centre_eV": -3.37, "lower_mark_eV": -5.2, "upper_mark_eV": -0.6}}, "states_at_the_fermi_level_per_eV_per_atom": 0.76, "mean_states_per_eV_per_atom_in_ranges_from_the_fermi_level": {"−1.5 to 0 eV": 0.84, "−0.3 to 0 eV": 0.68, "0 to 0.3 eV": 0.67, "0 to 1.5 eV": 0.17}, "shares_at_the_fermi_level_percent": {"Se 4p": 62, "Cu 3d": 29, "Bi 6s": 4, "Bi 6p": 2, "the rest": 3}, "states_at_the_fermi_level_per_eV_per_atom_of_its_element": {"Bi 6s": 0.26, "Bi 6p": 0.12, "Cu 3d": 0.59, "Se 4p": 0.94}}, "ground_state": {"method": "r²SCAN", "program": "our DFT code", "energy_above_hull_meV_per_atom": 47, "magnetic_order": "none"}, "notes_on_the_results": {"notes": ["Part of Bi 6p lies far down, among the s bands, which pull its lower mark down to −10.5 eV, and can pull its centre too, which comes out at −4.02 eV, so neither is given as a value.", "Within 1.5 eV of the Fermi level the density of states, per eV and atom and averaged over about 0.1 eV, is highest (1.14) at −1.05 eV. It stays above half of that from −2.73 to +0.23 eV, which reaches beyond those 1.5 eV. Within 1.5 eV of the Fermi level it is lowest (0.000) at +1.15 eV.", "The remaining notes are on the crystal's structure and ground state.", "Another structure of this formula, one built by analogy with a form of Cu₃SbSe₄, in space group I-42m, lies 9 meV per atom below the crystal."]}, "run_times": {"this_property": ["Our DFT code, r²SCAN single point with density of states (16 atoms, 150 k-points, 800-point k-mesh for the density of states): 2.0 min on 16 vCPUs (AMD EPYC)."]}}